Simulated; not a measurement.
{"series": "Competing phases: perovskite CaTiO₃ with n times 1 Sr for Ca and 1 Zr for Ti, with its cations in a quasi-random order, stress-free", "what_changes": "the share", "about": "These values are gathered from the members' own records, and the series may have further members that aren't given here. A pair of members is compared in the methods that have both. The methods disagree on it if two put it in opposite orders, each by more than any stated margin, and it's otherwise too close to tell if one is within that margin. Signs are counted likewise. A percentage is null where the mean size is within the margin. Agreement between methods doesn't show that they're right.", "quantities": [{"quantity": "its energy over the compounds into which it could split, in meV per formula unit", "methods_and_checks": ["DFT in VASP at 0 K, in small ordered cells, from structures that the learned potential PET-MAD proposed. Each functional has its own relaxations, but for HSE06, which is on the r²SCAN+rVV10 structures. For such cells it has no check against measurements. A doped cell is one arrangement in one shape of cell, either of which can decide the sign of a change."], "members": [{"member": "n = 1 in 8 formula units, Ca₇SrTi₇ZrO₂₄", "r²SCAN+rVV10": 64.7, "PBEsol": 58.4, "LDA": 65.0, "HSE06": 59.0}, {"member": "n = 2 in 8 formula units, Ca₆Sr₂Ti₆Zr₂O₂₄", "note": "As the cell repeats, its added Sr and Zr atoms form endless rows of sites under 4 Å apart. "}, {"member": "n = 4 in 8 formula units, Ca₄Sr₄Ti₄Zr₄O₂₄", "note": "As the cell repeats, its added Sr and Zr atoms form an endless network of sites under 4 Å apart. ", "r²SCAN+rVV10": 127.7, "PBEsol": 114.1, "LDA": 130.7, "HSE06": 120.3}, {"member": "n = 6 in 8 formula units, Ca₂Sr₆Ti₂Zr₆O₂₄", "note": "As the cell repeats, its remaining Ca and Ti atoms form endless rows of sites under 4 Å apart. "}]}]}